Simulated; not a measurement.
{"material": "P6/mmm NdGa₂(0001) on P-3m1 HfS₂(0001)", "family": "metals on semiconductors and insulators", "design": {"substrate": "HfS2", "film": "NdGa2", "fit": 1}, "method": "One abrupt interface between two stoichiometric slabs in vacuum, at 0 K, with the film strained to the substrate. Indices are on the axes of each space group's standard setting. Each crystal was relaxed beforehand in r²SCAN+rVV10 in VASP. The learned potential PET-MAD ranked its faces and endings, and with D3 chose the arrangement, and but for magnetic metals and some other magnets set the film's thinning and inner displacements and each slab's far face, which DFT holds as they are. r²SCAN+rVV10 in our DFT code (PAW, 480 eV, dipole correction) relaxed up to 6 Å on each side of the interface, and the same atoms of each slab alone, for up to three pairs of endings. The values are those of the pair with the highest work of separation less the cost of its two cuts, which is the potential's less what the bare slabs gain in DFT. Band edges are those of the unstrained bulk crystals in HSE06, plus any spin–orbit shift from r²SCAN in VASP, lined up by the atoms' potentials in each slab's middle, and followed to the interface along any field there.", "check_against_measurements": {"summary": "The barriers were compared with published measurements on 249 pairs, whatever face was measured and with a pair's two barriers related by its measured gap, and were 0.45 eV off for electrons and 0.53 for holes (root mean square), with the largest misses on wide gaps. Their differences between two substrates under one metal beat predicting none, though for electrons only narrowly without the gaps of over 5 eV, but those between two metals on one substrate didn't: they were 0.44 eV off against 0.38, though 70% of those measured at 0.2 eV or more had the right sign. The works were compared with those of 62 pairs, mostly from liquid drops on ceramics or glass and then raised by 28% (the median by which the solid metals' calculated surface energies exceed their liquids' measured surface tensions), and were 0.76 J/m² too high on average, most of all on nitrides, SiC and diamond, and their differences were worse than predicting none (1.04 against 0.54 J/m²). The dipole is unchecked. Where two metals' barriers were calculated to differ by 0.65 eV or more, the measured difference was typically a third of that, so a ranking of metals is the calculation's, and may not hold in real contacts. The 25 electron barriers that were calculated at 0.6 eV or less, with 1.5 eV or more for holes, were 0.5 eV too low on average. About a fifth of the library was added after this comparison: most of its magnets, ordered alloys and semimetals, every crystal of over 24 atoms, and those with Pr, Nd or a noble gas. Eleven electron barriers with those metals, seven of them Cr's, were then 0.77 eV off, or 0.43 without Cr on BN, which was 2.2 eV too low. Three more were stopped unfinished.", "properties": {"electron barrier": {"bar": "missed, with an error in a change of substrate of 0.63 eV, against a bar of 0.40 and 1.31 for predicting no change", "least_change_taken_as_resolved": "0.65 eV"}, "hole barrier": {"bar": "missed, with an error in a change of substrate of 0.80 eV, against a bar of 0.40 and 1.71 for predicting no change", "least_change_taken_as_resolved": "0.8 eV"}}, "failed": {"a barrier's change between two metals on one substrate": "an error of 0.44 eV, against a bar of 0.40 and 0.38 for predicting no change", "work of separation": "an error in a change of 1.04 J/m², against a bar of 0.45 and 0.54 for predicting no change"}}, "known_limit": "Against measurements of liquid metals on crystals with a gap, this method's works of separation did worse than predicting no change. They are those of ideal, clean faces, and can be many times the measured ones, above all on diamond, SiC and nitrides.", "warnings": ["The 4f electrons of Nd are held in the core, as for a trivalent atom, by pslibrary's PAW files with an added f projector that was set by agreement with VASP.", "Nothing tests whether the two crystals would react, or whether this interface could be grown. Other faces, endings or oxygen contents can give very different values."], "caution": "Some of these results are doubtful; see the notes after them.", "substrate": {"formula": "HfS2", "space_group": "P-3m1", "lattice_lengths_A": [3.63, 3.63, 5.885], "face": "(0001)", "cells_in_the_ending": 1, "outer_planes_before_relaxing": "S, Hf at 1.4 Å, S at 2.9 Å", "hse06_gap_eV": 1.85, "r2scan_rvv10_gap_without_spin_orbit_coupling_eV": 1.33, "spin_orbit_coupling_included": true, "bare_ionisation_energy_eV": 6.81, "bare_electron_affinity_eV": 4.96}, "film": {"formula": "NdGa2", "space_group": "P6/mmm", "lattice_lengths_A": [4.232, 4.232, 4.293], "face": "(0001)", "cells_in_the_ending": 1, "outer_planes_before_relaxing": "Nd, Ga₂ at 2.1 Å", "note": "The lattice lengths are the unstrained crystal's, and the bare levels the strained film's.", "bare_work_function_eV": 3.61}, "fit": "3 cells of NdGa₂(0001) on 4 of HfS₂(0001), with [01-10] along [11-20], in 45.6 Å² and 75 atoms; the film is strained by −1.0% and −1.0% in the plane and +1.3% along its normal", "values": {"electron_barrier_eV": 0.24, "hole_barrier_eV": 1.61, "work_of_separation_J_per_m2": 2.06, "shortest_distance_across_A": 2.67, "interface_dipole_eV": -1.59}, "standard_errors": {"electron_barrier_eV": 0.2, "hole_barrier_eV": 0.2, "interface_dipole_eV": 0.2}, "definitions": {"electron_barrier_eV": "The substrate's conduction edge less the Fermi level.", "hole_barrier_eV": "The Fermi level less the substrate's valence edge.", "work_of_separation_J_per_m2": "The energy to part the interface into two relaxed slabs, with the film still strained.", "shortest_distance_across_A": "The shortest distance between an atom of the substrate and one of the film.", "interface_dipole_eV": "How far joining raises the film's levels against the substrate's, from where a common vacuum level puts them.", "standard_errors": "Rough allowances for tied endings, a field in a slab, charge in r²SCAN's bands or a semimetal's gap on the k-mesh. They aren't statistical, and leave out the method's own error."}, "search": ["the learned potential PET-MAD, with D3's dispersion, relaxed 32 placings of 2 pairs of endings, and has a work of separation of 2.05 J/m² for this one", "HfS₂ ends, before relaxing and in one cell of its face, in S, Hf at 1.4 Å, S at 2.9 Å", "NdGa₂ ends, before relaxing and in one cell of its face, in Nd, Ga₂ at 2.1 Å", "the potential has no spin, and was given La in place of Nd"], "other_endings": ["in the same DFT with NdGa₂ ending in Ga₂, Nd at 2.1 Å, which ranks 1.51 J/m² behind: electron barrier 0.30 eV, hole barrier 1.55 eV, dipole −0.79 eV and work of separation 0.57 J/m² (its joined cell's furthest atom, of Ga, moved 0.45 Å)"], "bonding": "shortest distance across 2.67 Å (Nd–S, the film's atom first); contacts within 1.17 times their covalent radii and 0.7 Å of both atoms' shortest: Nd–S 15.3 per nm² at 2.67–3.00 Å", "structure": {"cell_A": [[7.26, 0.0, 0.0], [-3.63, 6.287, 0.0], [0.0, 0.0, 48.0]], "symbols": "S Hf S S Hf S S Hf S S Hf S S Hf S S Hf S S Hf S S Hf S S Hf S S Hf S S Hf S S Hf S S Hf S S Hf S S Hf S S Hf S Ga Ga Nd Ga Ga Nd Ga Ga Nd Ga Ga Nd Ga Ga Nd Ga Ga Nd Ga Ga Nd Ga Ga Nd Ga Ga Nd", "substrate_atoms": 48, "positions_from_the_learned_potential_A": [[1.81, 1.04, 7.16], [3.62, 6.27, 8.59], [-0.0, 2.09, 10.03], [1.81, 1.05, 13.04], [0.0, 0.0, 14.48], [-0.0, 2.1, 15.91], [1.81, 1.05, 18.93], [0.0, 0.0, 20.36], [-0.0, 2.1, 21.8], [1.8, 1.04, 24.74], [7.25, 0.0, 26.16], [-0.01, 2.08, 27.73], [-0.0, 4.18, 7.16], [5.44, 3.13, 8.59], [-1.82, 5.23, 10.03], [-0.0, 4.19, 13.04], [5.44, 3.14, 14.48], [-1.81, 5.24, 15.91], [-0.0, 4.19, 18.93], [5.44, 3.14, 20.36], [-1.81, 5.24, 21.8], [-0.01, 4.19, 24.71], [-1.8, 3.16, 26.12], [-1.83, 5.25, 27.73], [5.44, 1.04, 7.16], [-0.01, 6.27, 8.59], [3.63, 2.09, 10.03], [5.44, 1.05, 13.04], [3.63, 0.0, 14.48], [3.63, 2.1, 15.91], [5.44, 1.05, 18.93], [3.63, 0.0, 20.36], [3.63, 2.1, 21.8], [5.45, 1.04, 24.74], [-0.01, 6.26, 26.12], [3.62, 2.09, 27.5], [3.63, 4.18, 7.16], [1.81, 3.13, 8.59], [1.81, 5.23, 10.03], [3.63, 4.19, 13.04], [1.81, 3.14, 14.48], [1.81, 5.24, 15.91], [3.63, 4.19, 18.93], [1.81, 3.14, 20.36], [1.81, 5.24, 21.8], [3.62, 4.2, 24.74], [1.78, 3.16, 26.12], [1.82, 5.25, 27.73], [-1.2, 6.27, 40.84], [1.22, 2.08, 40.84], [3.65, 2.09, 38.84], [-1.2, 6.28, 36.6], [1.22, 2.09, 36.6], [3.64, 2.09, 34.4], [2.43, 0.0, 32.26], [1.18, 2.1, 31.96], [3.65, 2.09, 30.24], [-1.2, 2.08, 40.84], [-2.41, 4.18, 40.84], [0.02, 4.19, 38.84], [-1.2, 2.09, 36.6], [-2.41, 4.19, 36.6], [0.01, 4.19, 34.38], [-1.2, 2.09, 32.28], [-2.39, 4.22, 31.96], [0.01, 4.19, 29.82], [2.43, 4.18, 40.84], [1.22, 6.27, 40.84], [-3.61, 6.28, 38.84], [2.43, 4.19, 36.6], [1.22, 6.28, 36.6], [-3.62, 6.28, 34.38], [2.43, 4.18, 32.27], [1.24, 6.24, 31.97], [-3.62, 6.28, 29.9]], "relaxed_positions_A": [[1.81, 1.04, 7.16], [3.62, 6.27, 8.59], [-0.0, 2.09, 10.03], [1.81, 1.05, 13.04], [0.0, 0.0, 14.48], [0.0, 2.1, 15.91], [1.81, 1.05, 18.93], [0.0, 0.0, 20.36], [0.0, 2.1, 21.8], [1.81, 1.04, 24.78], [7.26, -0.0, 26.21], [-0.01, 2.07, 27.78], [-0.0, 4.18, 7.16], [5.44, 3.13, 8.59], [-1.82, 5.23, 10.03], [0.0, 4.19, 13.04], [5.44, 3.14, 14.48], [-1.81, 5.24, 15.91], [0.0, 4.19, 18.93], [5.44, 3.14, 20.36], [-1.81, 5.24, 21.8], [0.0, 4.19, 24.79], [-1.8, 3.15, 26.2], [-1.83, 5.25, 27.79], [5.44, 1.04, 7.16], [-0.01, 6.27, 8.59], [3.63, 2.09, 10.03], [5.44, 1.05, 13.04], [3.63, 0.0, 14.48], [3.63, 2.1, 15.91], [5.44, 1.05, 18.93], [3.63, 0.0, 20.36], [3.63, 2.1, 21.8], [5.44, 1.05, 24.79], [-0.0, 6.26, 26.2], [3.63, 2.09, 27.59], [3.63, 4.18, 7.16], [1.81, 3.13, 8.59], [1.81, 5.23, 10.03], [3.63, 4.19, 13.04], [1.81, 3.14, 14.48], [1.81, 5.24, 15.91], [3.63, 4.19, 18.93], [1.81, 3.14, 20.36], [1.81, 5.24, 21.8], [3.63, 4.19, 24.78], [1.79, 3.15, 26.2], [1.84, 5.24, 27.78], [-1.2, 6.27, 40.64], [1.22, 2.08, 40.63], [3.64, 2.09, 38.64], [-1.2, 6.28, 36.4], [1.22, 2.09, 36.4], [3.64, 2.1, 34.3], [2.43, 0.0, 32.2], [1.18, 2.1, 31.99], [3.64, 2.1, 30.26], [-1.2, 2.08, 40.64], [-2.41, 4.18, 40.63], [0.01, 4.19, 38.64], [-1.2, 2.09, 36.4], [-2.41, 4.19, 36.4], [0.01, 4.19, 34.27], [-1.2, 2.1, 32.19], [-2.39, 4.22, 31.99], [0.01, 4.19, 29.85], [2.43, 4.18, 40.64], [1.22, 6.27, 40.63], [-3.62, 6.28, 38.64], [2.43, 4.19, 36.4], [1.22, 6.28, 36.4], [-3.62, 6.28, 34.28], [2.43, 4.19, 32.19], [1.23, 6.25, 31.98], [-3.62, 6.29, 29.95]], "largest_force_eV_per_A": 0.055}, "notes_on_the_results": {"warnings": ["The Fermi level has reached r²SCAN's own conduction band, whose carriers hold it back, so the barriers are less sure. The edges are read just behind the relaxed atoms."]}, "run_times": ["structure search with the learned potential PET-MAD and D3 (75 atoms): 138 s on 16 vCPUs (AMD EPYC).", "r²SCAN+rVV10 potentials and edges of a bulk crystal in our DFT code (3 atoms): 5 s on 16 vCPUs (AMD EPYC).", "HSE06 band edges of a bulk crystal in our DFT code (3 atoms): 8 s on 16 vCPUs (AMD EPYC).", "r²SCAN+rVV10 relaxation of a slab in our DFT code, 2 runs (48 to 75 atoms): 23 to 502 s each on 16 vCPUs (AMD EPYC, Intel Xeon).", "r²SCAN+rVV10 single point of a slab in our DFT code, 3 runs (48 to 75 atoms): 37 to 426 s each on 16 vCPUs (AMD EPYC, Intel Xeon).", "r²SCAN+rVV10 relaxation of a slab in our DFT code, 2 runs (27 atoms): 305 to 417 s each on 16 vCPUs (Intel Xeon).", "r²SCAN+rVV10 single point of a slab in our DFT code, 2 runs (27 atoms): 124 to 275 s each on 16 vCPUs (AMD EPYC, Intel Xeon).", "r²SCAN+rVV10 relaxation of a slab in our DFT code (75 atoms): 2,120 s on 16 vCPUs (Intel Xeon)."]}